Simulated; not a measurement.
{"formula": "Sc2Pd6Ga", "space_group": "R-3m", "property": "plasma frequency and Fermi velocity", "method": {"name": "r²SCAN", "program": "The DFT code and BoltzTraP2 26.3.1", "known_error": "In our tests on 28 metals, its plasma frequencies missed the measured ones by 13% in the median and were mostly too high, most of all in the magnets Fe and FeSn, at 1.7 and 2.6 times the measured."}, "notes": ["BoltzTraP2 interpolated the bands from 2784 irreducible k-points. The sums over the Fermi surface are at 300 K, without spin–orbit coupling. The plasma frequency is Drude's, unscreened. All electrons are taken to have one mean free path λ, which isn't calculated. Correlations that make electrons heavier are left out."], "values": {"plasma_frequency_eV": 4.53, "rms_fermi_velocity_1e5_m_per_s": 6.64, "resistivity_times_mean_free_path_1e-16_ohm_m2": 16.5, "lowest_plasma_frequency_eV": 3.5, "highest_plasma_frequency_eV": 6.08, "resistivity_times_mean_free_path_along_best_axis_1e-16_ohm_m2": 9.36, "resistivity_times_mean_free_path_along_worst_axis_1e-16_ohm_m2": 26.7}, "structure": {"cell": {"a": 5.528, "c": 17.157}, "sites": [["Sc", "6c", 0, 0, 0.2767], ["Pd", "18h", 0.1627, 0.8373, 0.5649], ["Ga", "3a", 0, 0, 0]], "relaxed_in": "r²SCAN", "starting_structure": "a guess, made by putting other elements into a known structure and scaling its cell"}, "ground_state": {"method": "r²SCAN", "program": "dft", "energy_above_hull_meV_per_atom": 134, "magnetic_order": "none"}, "notes_on_the_results": {"notes": ["The plasma frequency is 3.50 eV in the ab plane and 6.08 along c, with a root mean square of 4.53. On their own k-mesh, these sums have 0.30 states per eV and atom at the Fermi level.", "The resistivity times λ is 26.7 × 10⁻¹⁶ Ω m² in the ab plane and 9.36 along c, with a harmonic mean of 16.5."]}, "run_times": {"this_property": ["r²SCAN single point with band energies (9 atoms, 320 k-points, bands at 72 k-points): 19 s on 4 vCPUs (AMD EPYC).", "r²SCAN single point with band energies, 10 runs (9 atoms, 320 k-points): from 9 s (bands at 165 k-points) to 26 s (bands at 928 k-points) on 16 vCPUs (AMD EPYC), summing to 2.9 min.", "BoltzTraP2, band interpolation and Boltzmann transport, 5 runs (9 atoms, 6 bands): from 5 s (72 irreducible k-points) to 55 s (2,784 irreducible k-points) on 4 vCPUs (AMD EPYC), summing to 85 s.", "Together these used 54 vCPU-minutes."]}}